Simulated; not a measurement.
{"series": "Diffusion of Mn along the Σ5 (001) twist boundary of metals", "what_changes": "the host", "about": "These values are gathered from the members' own records, and the series may have further members that aren't given here. A pair of members is compared in the methods that have both. The methods disagree on it if two put it in opposite orders, each by more than any stated margin, and it's otherwise too close to tell if one is within that margin. Signs are counted likewise. A percentage is null where the mean size is within the margin. Agreement between methods doesn't show that they're right.", "quantities": [{"quantity": "activation energy in the easiest direction, in eV", "methods_and_checks": ["r²SCAN forms and saddles in the DFT code, from a learned potential's search, with the other methods as single points on those structures, scaled to their own lattices. They're at 0 K, with one defect in a small periodic cell. Each activation energy counts from the lowest state in its own cell, so a boundary that binds the mover can have a higher one than the crystal and still carry more. H, B, C, N and O were made to travel only as interstitials. This sort missed its lab check, of activation energies in metals. Differences between guests in one metal were off by 0.41 eV, or 148% of their measured size. Differences between metals' self-diffusion were off by 0.50 eV, or 54% of their measured size. Most guests' measurements are of the triple product, which includes segregation, and were compared with the route's top over the guest in the perfect crystal. The median of three of our higher-energy boundaries stood for a polycrystal. Each was taken in its easiest direction, though a real polycrystal needs the harder ones too."], "members": [{"member": "Cu (fcc)", "note": "For Mn in place of Cu, with one Cu vacancy, at the boundary: at its highest point along [310] the two sides have sheared by 0.4 Å, which one defect couldn't do to a wide boundary, so that barrier may depend on the cell's width.", "r²SCAN": 0.91, "PBEsol": 1.01, "RPBE": 0.8}, {"member": "Mo (bcc)", "r²SCAN": 2.56, "PBEsol": 2.59, "RPBE": 2.53}, {"member": "Rh (fcc)", "r²SCAN": 1.83, "PBEsol": 1.89, "RPBE": 1.61}, {"member": "Ir (fcc)", "r²SCAN": 2.52, "PBEsol": 2.57, "RPBE": 2.23}], "agreement": {"margin": 0.05, "PBEsol against r²SCAN": {"on_each_member's_sign": {"agree": 4, "disagree": 0}, "on_each_pair's_order": {"agree": 5, "disagree": 0, "too_close_to_tell": 1}, "mean_difference": 0.06, "mean_absolute_difference_as_percent_of_the_mean_size": 3.1, "mean_absolute_difference_in_changes_between_members_as_percent_of_their_mean_size": 3.9}, "RPBE against r²SCAN": {"on_each_member's_sign": {"agree": 4, "disagree": 0}, "on_each_pair's_order": {"agree": 5, "disagree": 0, "too_close_to_tell": 1}, "mean_difference": -0.163, "mean_absolute_difference_as_percent_of_the_mean_size": 8.3, "mean_absolute_difference_in_changes_between_members_as_percent_of_their_mean_size": 15.8}}}, {"quantity": "segregation energy of the lowest state, in eV (negative where it's bound)", "methods_and_checks": ["r²SCAN forms and saddles in the DFT code, from a learned potential's search, with the other methods as single points on those structures, scaled to their own lattices. They're at 0 K, with one defect in a small periodic cell. Each activation energy counts from the lowest state in its own cell, so a boundary that binds the mover can have a higher one than the crystal and still carry more. H, B, C, N and O were made to travel only as interstitials. This sort missed its lab check, of activation energies in metals. Differences between guests in one metal were off by 0.41 eV, or 148% of their measured size. Differences between metals' self-diffusion were off by 0.50 eV, or 54% of their measured size. Most guests' measurements are of the triple product, which includes segregation, and were compared with the route's top over the guest in the perfect crystal. The median of three of our higher-energy boundaries stood for a polycrystal. Each was taken in its easiest direction, though a real polycrystal needs the harder ones too."], "members": [{"member": "Cu (fcc)", "note": "For Mn in place of Cu, with one Cu vacancy, at the boundary: at its highest point along [310] the two sides have sheared by 0.4 Å, which one defect couldn't do to a wide boundary, so that barrier may depend on the cell's width.", "r²SCAN": -0.24, "PBEsol": -0.14, "RPBE": -0.15}, {"member": "Mo (bcc)", "r²SCAN": -0.44, "PBEsol": -0.75, "RPBE": -0.57}, {"member": "Rh (fcc)", "r²SCAN": -0.15, "PBEsol": -0.06, "RPBE": -0.07}, {"member": "Ir (fcc)", "r²SCAN": -0.18, "PBEsol": -0.11, "RPBE": -0.08}], "agreement": {"margin": 0.05, "PBEsol against r²SCAN": {"on_each_member's_sign": {"agree": 4, "disagree": 0}, "on_each_pair's_order": {"agree": 4, "disagree": 0, "too_close_to_tell": 2}, "mean_difference": -0.0125, "mean_absolute_difference_as_percent_of_the_mean_size": 56.4, "mean_absolute_difference_in_changes_between_members_as_percent_of_their_mean_size": 134.4}, "RPBE against r²SCAN": {"on_each_member's_sign": {"agree": 4, "disagree": 0}, "on_each_pair's_order": {"agree": 5, "disagree": 0, "too_close_to_tell": 1}, "mean_difference": 0.035, "mean_absolute_difference_as_percent_of_the_mean_size": 39.6, "mean_absolute_difference_in_changes_between_members_as_percent_of_their_mean_size": 75.3}}}, {"quantity": "activation energy in the easiest direction less the perfect crystal's, in eV", "methods_and_checks": ["r²SCAN forms and saddles in the DFT code, from a learned potential's search, with the other methods as single points on those structures, scaled to their own lattices. They're at 0 K, with one defect in a small periodic cell. Each activation energy counts from the lowest state in its own cell, so a boundary that binds the mover can have a higher one than the crystal and still carry more. H, B, C, N and O were made to travel only as interstitials. This sort missed its lab check, of activation energies in metals. Differences between guests in one metal were off by 0.41 eV, or 148% of their measured size. Differences between metals' self-diffusion were off by 0.50 eV, or 54% of their measured size. Most guests' measurements are of the triple product, which includes segregation, and were compared with the route's top over the guest in the perfect crystal. The median of three of our higher-energy boundaries stood for a polycrystal. Each was taken in its easiest direction, though a real polycrystal needs the harder ones too."], "members": [{"member": "Cu (fcc)", "note": "For Mn in place of Cu, with one Cu vacancy, at the boundary: at its highest point along [310] the two sides have sheared by 0.4 Å, which one defect couldn't do to a wide boundary, so that barrier may depend on the cell's width.", "r²SCAN": -0.97, "PBEsol": -1.02, "RPBE": -0.85}, {"member": "Mo (bcc)", "r²SCAN": -1.8, "PBEsol": -1.42, "RPBE": -1.3}, {"member": "Rh (fcc)", "r²SCAN": -1.78, "PBEsol": -2.02, "RPBE": -1.72}, {"member": "Ir (fcc)", "r²SCAN": -1.76, "PBEsol": -1.97, "RPBE": -1.75}], "agreement": {"margin": 0.05, "PBEsol against r²SCAN": {"on_each_member's_sign": {"agree": 4, "disagree": 0}, "on_each_pair's_order": {"agree": 3, "disagree": 0, "too_close_to_tell": 3}, "mean_difference": -0.03, "mean_absolute_difference_as_percent_of_the_mean_size": 13.9, "mean_absolute_difference_in_changes_between_members_as_percent_of_their_mean_size": 80.5}, "RPBE against r²SCAN": {"on_each_member's_sign": {"agree": 4, "disagree": 0}, "on_each_pair's_order": {"agree": 3, "disagree": 0, "too_close_to_tell": 3}, "mean_difference": 0.173, "mean_absolute_difference_as_percent_of_the_mean_size": 10.9, "mean_absolute_difference_in_changes_between_members_as_percent_of_their_mean_size": 61.0}}}, {"quantity": "activation energy of that mover's dilute flux in the easiest direction less the perfect crystal's, in eV (with the segregation energy counted)", "methods_and_checks": ["r²SCAN forms and saddles in the DFT code, from a learned potential's search, with the other methods as single points on those structures, scaled to their own lattices. They're at 0 K, with one defect in a small periodic cell. Each activation energy counts from the lowest state in its own cell, so a boundary that binds the mover can have a higher one than the crystal and still carry more. H, B, C, N and O were made to travel only as interstitials. This sort missed its lab check, of activation energies in metals. Differences between guests in one metal were off by 0.41 eV, or 148% of their measured size. Differences between metals' self-diffusion were off by 0.50 eV, or 54% of their measured size. Most guests' measurements are of the triple product, which includes segregation, and were compared with the route's top over the guest in the perfect crystal. The median of three of our higher-energy boundaries stood for a polycrystal. Each was taken in its easiest direction, though a real polycrystal needs the harder ones too."], "members": [{"member": "Cu (fcc)", "note": "For Mn in place of Cu, with one Cu vacancy, at the boundary: at its highest point along [310] the two sides have sheared by 0.4 Å, which one defect couldn't do to a wide boundary, so that barrier may depend on the cell's width.", "r²SCAN": -1.22, "PBEsol": -1.16, "RPBE": -0.99}, {"member": "Mo (bcc)", "r²SCAN": -2.24, "PBEsol": -2.17, "RPBE": -1.87}, {"member": "Rh (fcc)", "r²SCAN": -1.94, "PBEsol": -2.08, "RPBE": -1.79}, {"member": "Ir (fcc)", "r²SCAN": -1.94, "PBEsol": -2.08, "RPBE": -1.83}], "agreement": {"margin": 0.05, "PBEsol against r²SCAN": {"on_each_member's_sign": {"agree": 4, "disagree": 0}, "on_each_pair's_order": {"agree": 5, "disagree": 0, "too_close_to_tell": 1}, "mean_difference": -0.0375, "mean_absolute_difference_as_percent_of_the_mean_size": 5.6, "mean_absolute_difference_in_changes_between_members_as_percent_of_their_mean_size": 27.1}, "RPBE against r²SCAN": {"on_each_member's_sign": {"agree": 4, "disagree": 0}, "on_each_pair's_order": {"agree": 4, "disagree": 0, "too_close_to_tell": 2}, "mean_difference": 0.215, "mean_absolute_difference_as_percent_of_the_mean_size": 11.7, "mean_absolute_difference_in_changes_between_members_as_percent_of_their_mean_size": 28.1}}}]}